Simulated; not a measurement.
{"formula": "Sr6Ir5O15", "space_group": "R32", "property": "a calculation that gave no result", "of": {"calculation": "magnetocrystalline anisotropy", "settings": {"functional": "r2SCAN", "self-consistent": false}}, "method": {"name": "magnetocrystalline anisotropy, for the crystal as relaxed in r²SCAN", "program": "dft"}, "notes": ["The remaining notes are on the crystal's structure and ground state.", "The ground state's two gaps alone don't show whether spin–orbit coupling has inverted the bands.", "With spin–orbit coupling a gap in r²SCAN is usually too narrow, unless the bands are inverted, so it needn't be nearer the real one than the gap without.", "The magnetic orders were compared without spin–orbit coupling, which is strong on Ir, and can change which is lowest.", "r²SCAN can choose the wrong magnetic order, or give one to a crystal that really has none."], "caution": "The crystal's structure or ground state is in some doubt; see the notes after the results.", "structure": {"cell": {"a": 9.604, "c": 13.398}, "sites": [["Sr", "9d", 0.6459, 0, 0], ["Sr", "9e", 0.3245, 0, 0.5], ["Ir", "3a", 0, 0, 0], ["Ir", "6c", 0, 0, 0.2113], ["Ir", "6c", 0, 0, 0.4061], ["O", "9e", 0.8317, 0, 0.5], ["O", "18f", 0.016, 0.1747, 0.6879], ["O", "18f", 0.038, 0.8705, 0.1086]], "relaxed_in": "r²SCAN", "starting_structure": "a guess, made by putting other elements into another crystal's structure, and relaxing or resizing it with learned potentials"}, "ground_state": {"method": "r²SCAN", "program": "dft", "energy_above_hull_meV_per_atom": 46, "magnetic_order": "ferromagnetic", "kind_of_order_is_decided_in_this_method": false}, "notes_on_the_results": {"notes": ["The anisotropy is not settled, since second variation couldn't be solved, and self-consistent runs alone aren't made for an order of so low a symmetry. The finest k-mesh has 45 points, with a smearing of 0.05 eV.", "The remaining notes are on the crystal's structure and ground state.", "The magnetic order is undecided, since the lowest states are too close to rank with confidence. The spins lie 7.1 Å or more apart and hardly couple, so they would be paramagnetic at all but the lowest temperatures.", "A distortion to a lower symmetry strains the crystal by up to 0.2% and shifts atoms by up to 0.05 Å, which is averaged out in the structure that is given.", "Without a U, the gap in r²SCAN of a compound with moments on an open d shell can be several times too narrow."]}, "run_times": {"this_calculation": ["r²SCAN single point with force-theorem magnetic anisotropy, stopped by an error (26 atoms, 45 k-points, spin-polarised): 96 s on 16 vCPUs (AMD EPYC).", "r²SCAN single point (26 atoms, 45 k-points, spin-polarised): 39 s on 16 vCPUs (AMD EPYC).", "pymatgen, Ewald sums of magnetic dipoles: 1 s on 4 vCPUs (AMD EPYC).", "Together these used 36 vCPU-minutes."]}}